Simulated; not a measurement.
{"title": "Ordered monolayers of R–SiMe₂(NMe₂) (R = phenyl) on hydroxylated rutile SnO₂(110), with 4.7 terminal OH and 4.7 bridging OH per nm²", "method": "Plane-wave PAW DFT in VASP 6.6.1, at 0 K with no vibrations. rev-vdW-DF2 relaxed the structures, and r²SCAN+rVV10, optB88-vdW and BEEF-vdW are single points on those. The three vdW-DFs use VASP's recommended PAW datasets at 500 eV, and r²SCAN+rVV10 harder ones at 600 eV. The single points have real-space projectors, a dipole correction and on a metal a finer mesh of k-points than the relaxations. Smearing is Gaussian, of 0.15 eV on a metal and otherwise 0.03, and energies are extrapolated to none. At each density, rigid molecules with extended chains were packed from random starts, the learned potential PET-MAD-S with D3 relaxed and varied the best of those, and DFT relaxed the lowest few. The free molecule is the lowest of up to four conformers, with its chain extended.", "known_errors": "This kind of calculation missed our marks against measured monolayers, each of which was compared at its measured density, or else at the one with the lowest energy per molecule. For 33 layers the change of work function was off by 0.5 to 0.6 eV (69 to 87%, by the functional), mostly too negative, which is about as poor as guessing one value. Only 8 of those were measured from a clean face, and there rev-vdW-DF2 was off by 0.4 eV (56%). The tilts of 22 were off by 23° (109%), mostly too large. The thicknesses of 13 were off by 18%, and the densities of 18 by 19%, both mostly too small. The energies are unchecked. A second, harder search of 55 random layers found a packing over 0.1 eV lower for 3 of them, by up to 0.3 eV (16%). It moved their changes of work function, which depend strongly on the packing, by about 0.14 eV (12%) on average, and by up to 1.6 eV. Finer k-points moved 16 layers' energies by at most 0.02 eV (0.3% on average). The layer is a perfect crystal with at most three molecules in its cell, on a flat face. So small a cell can space the heads unevenly, which overstates a layer's crowding. A real layer has disordered chains, domains and pinholes, and may rebuild the face, as thiolates do on Cu, Ag and Au by binding adatoms. The search started from the stated form of the head, with acidic protons free to move, so another form may be lower. No barrier to forming the layer, or to its falling apart, was calculated. The energies leave out the entropy that a gas loses on binding, and any solvent, so they don't by themselves say which density forms. ", "face": {"name": "hydroxylated rutile SnO₂(110), with 4.7 terminal OH and 4.7 bridging OH per nm²", "made": "The slab was cut from the bulk crystal, with 4 trilayers, of which the lowest 2 are held. Water was split on it, at places that were sought with the learned potential PET-MAD and ranked in r²SCAN+rVV10. Its back has the same ending, which is held too. It keeps the lattice constants of r²SCAN+rVV10, and was relaxed again in each layer's own cell.", "caveat": "Binding on this face changes with the number of layers. On the bare slab, split water is bound about 0.1 eV (6%) more weakly than with five or six."}, "molecule": {"formula": "C₁₀H₁₇NSi", "smiles": "CN(C)[Si](C)(C)c1ccccc1", "R": "phenyl"}, "equation": "O–H* + R–SiMe₂(NMe₂) → O–SiMe₂R* + HNMe₂", "notation": "* marks what is on the face, and a negative energy is downhill from the clean face and the gas. A tilt is from the face's normal, and the thickness runs from the clean face's highest atom to each molecule's highest, both other than H, and is averaged over the cell's molecules. The change of work function is that of the vacuum level over the face, against that under the slab. It leaves out band bending.", "layers": [{"molecules_per_nm²": 3.11, "area_per_molecule_Å²": 32.2, "molecules_in_the_cell": 2, "k_points": "2×3", "energy_of_the_equation_per_molecule_eV": {"rev-vdW-DF2": -0.35, "r²SCAN+rVV10": -0.42, "optB88-vdW": -0.61, "BEEF-vdW": -0.05}, "energy_per_area_in_rev-vdW-DF2_eV_per_nm²": -1.1, "change_of_work_function_eV": {"rev-vdW-DF2": -0.35, "r²SCAN+rVV10": -0.32, "optB88-vdW": -0.35, "BEEF-vdW": -0.33}, "tilt_of_each_tail_degrees": [34, 28], "thickness_Å": 5.5, "each_molecule's_bonds_to_the_face_Å": ["Si–O 1.70", "Si–O 1.71"], "packings_relaxed_with_the_potential": 80, "DFT's_other_packings_above_it_eV_per_molecule": [0.03, 0.03]}, {"molecules_per_nm²": 2.33, "area_per_molecule_Å²": 42.9, "molecules_in_the_cell": 1, "k_points": "3×3", "energy_of_the_equation_per_molecule_eV": {"rev-vdW-DF2": -0.88, "r²SCAN+rVV10": -0.97, "optB88-vdW": -1.13, "BEEF-vdW": -0.76}, "energy_per_area_in_rev-vdW-DF2_eV_per_nm²": -2.0, "change_of_work_function_eV": {"rev-vdW-DF2": -0.31, "r²SCAN+rVV10": -0.28, "optB88-vdW": -0.31, "BEEF-vdW": -0.3}, "tilt_of_each_tail_degrees": [44], "thickness_Å": 4.8, "each_molecule's_bonds_to_the_face_Å": ["Si–O 1.69"], "packings_relaxed_with_the_potential": 80, "DFT's_other_packings_above_it_eV_per_molecule": [0.02, 0.05]}], "between_the_densities": {"molecules_per_nm²_with_the_lowest_energy_per_molecule": {"rev-vdW-DF2": 2.33, "r²SCAN+rVV10": 2.33, "optB88-vdW": 2.33, "BEEF-vdW": 2.33}, "one_density_is_within_0.05_eV_of_the_lowest_in_every_method": true, "energy_of_each_added_molecule_eV": {"from 2.33 to 3.11 per nm²": {"rev-vdW-DF2": 1.2, "r²SCAN+rVV10": 1.2, "optB88-vdW": 1.0, "BEEF-vdW": 2.1}}, "note": "An added molecule's energy is a small difference between two layers, which magnifies their errors several times."}, "structure_of_one_layer": {"molecules_per_nm²": 2.33, "cell_Å": [[-6.466, 3.666, 0.0], [-5.242, -3.666, 0.0], [0.0, 0.0, 42.0]], "atoms_Å": ["O -8.79 1.29 1.44 held", "H -8.26 1.98 1.00 held", "O -4.61 1.01 2.10 held", "H -5.14 1.76 1.69 held", "O -4.66 -1.71 3.24 held", "Sn -3.21 1.79 3.46 held", "Sn -9.05 1.78 3.39 held", "O -9.61 -0.20 3.63 held", "O -7.07 -1.06 4.74 held", "O -2.67 -1.76 5.45 held", "Sn -7.16 -0.93 6.80 held", "O -9.22 -0.77 6.71 held", "O -2.48 0.76 6.85 held", "Sn -7.77 2.74 6.74 held", "O -9.05 1.78 8.05 held", "O -7.22 -0.84 8.87", "Sn -8.49 -1.81 10.20", "O -2.08 0.17 10.05", "O -9.67 -0.12 10.25", "Sn -2.65 -1.80 10.13", "O -7.12 -1.00 11.53", "O -2.77 -1.63 12.22", "O -6.68 1.14 13.26", "Sn -7.23 -0.83 13.63", "Sn -3.98 -2.68 13.53", "O -2.54 0.83 13.81", "O -9.04 1.78 14.90", "H -8.48 1.02 15.31", "O -7.43 -0.26 15.60", "O -6.17 3.13 1.44 held", "H -10.88 0.14 1.00 held", "O -7.24 -0.82 2.10 held", "H -7.76 -0.08 1.69 held", "O -2.04 0.12 3.24 held", "Sn -5.83 -0.04 3.46 held", "Sn -6.43 3.61 3.39 held", "O -6.99 1.63 3.63 held", "O -4.45 0.78 4.74 held", "O -5.29 -3.59 5.45 held", "Sn -4.54 0.90 6.80 held", "O -6.59 1.06 6.71 held", "O -5.10 -1.07 6.85 held", "Sn -10.39 0.91 6.74 held", "O -6.43 3.61 8.05 held", "O -4.60 1.00 8.87", "Sn -5.88 0.02 10.21", "O -4.70 -1.66 10.04", "O -7.06 1.71 10.24", "Sn -5.27 -3.63 10.13", "O -4.49 0.85 11.52", "O -5.37 -3.48 12.21", "O -9.27 -0.68 13.35", "Sn -4.62 1.00 13.59", "Sn -1.36 -0.84 13.51", "O -5.15 -1.01 13.81", "O -6.41 3.59 14.89", "H -5.87 2.77 15.27", "O -5.03 1.50 15.53", "H -5.65 0.83 15.90", "Si -7.62 -0.88 17.15", "C -7.53 -2.75 17.20", "C -9.19 -0.11 17.81", "C -6.24 -0.25 18.29", "C -6.36 0.98 18.96", "C -5.48 1.34 19.98", "C -4.44 0.49 20.34", "C -4.28 -0.73 19.67", "C -5.18 -1.09 18.66", "H -7.54 -3.08 18.25", "H -8.38 -3.21 16.69", "H -6.60 -3.10 16.73", "H -9.21 0.98 17.60", "H -10.09 -0.56 17.37", "H -9.26 -0.23 18.91", "H -7.18 1.66 18.70", "H -5.60 2.30 20.49", "H -3.75 0.77 21.14", "H -3.47 -1.41 19.95", "H -5.05 -2.06 18.17"]}, "run_times": ["rev-vdW-DF2 relaxation of a molecule in VASP, with the learned potential PET-MAD-S choosing the steps, 2 runs (29 atoms): 365 to 416 s each on 32 vCPUs (AMD EPYC).", "single points of a molecule in VASP, in rev-vdW-DF2, optB88-vdW, BEEF-vdW (29 atoms): 282 s on 32 vCPUs (AMD EPYC).", "single points of a molecule in VASP, in r²SCAN+rVV10 (29 atoms): 489 s on 32 vCPUs (AMD EPYC).", "rev-vdW-DF2 relaxation of a molecule in VASP, with the learned potential PET-MAD-S choosing the steps (10 atoms): 458 s on 8 vCPUs (AMD EPYC).", "single points of a molecule in VASP, in rev-vdW-DF2, optB88-vdW, BEEF-vdW (10 atoms): 708 s on 8 vCPUs (AMD EPYC).", "single points of a molecule in VASP, in r²SCAN+rVV10 (10 atoms): 599 s on 8 vCPUs (AMD EPYC).", "search over packings with the learned potential PET-MAD-S and D3 (128 atoms): 884 s on 32 vCPUs (AMD EPYC).", "rev-vdW-DF2 relaxation in VASP, with the learned potential PET-MAD-S choosing the steps, 12 runs (60 to 128 atoms): 429 to 3,044 s each on 32 vCPUs (AMD EPYC, Intel Xeon).", "single points in VASP, in rev-vdW-DF2, optB88-vdW, BEEF-vdW, 4 runs (60 to 128 atoms): 783 to 1,753 s each on 32 vCPUs (AMD EPYC, Intel Xeon).", "single points in VASP, in r²SCAN+rVV10, 4 runs (60 to 128 atoms): 1,491 to 2,887 s each on 32 vCPUs (AMD EPYC, Intel Xeon).", "single points in VASP, in rev-vdW-DF2, with spin, 2 runs (79 to 128 atoms): 571 to 1,042 s each on 32 vCPUs (AMD EPYC, Intel Xeon).", "search over packings with the learned potential PET-MAD-S and D3 (79 atoms): 535 s on 16 vCPUs (Intel Xeon)."]}